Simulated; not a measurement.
{"material": "amorphous Si₆₄Mg₃₆ oxide", "family": "silicate, aluminate and oxynitride glasses", "design": {"Al": 0, "Mg": 36, "Sr": 0, "La": 0, "Y": 0, "Sc": 0, "Ta": 0, "Ti": 0, "nitrogen": 0}, "nominal_atomic_percent": {"Si": 24.24, "Mg": 13.64, "O": 62.12}, "method": "One small cell of this glass, which a learned potential quenched from the melt. r²SCAN in the DFT code relaxed the atoms without spin, in a cell whose volume the potential had set, and HSE06 was run on the result. A gap lies between a cell's highest filled and lowest empty levels at Γ, so tail and defect states count. The formation energy is from the elements' crystals and O₂ and N₂ molecules, with no correction. The quench is many orders of magnitude faster than any real melt's, and the glass has no hydrogen or pores, so a deposited film may be denser or lighter. This composition may crystallise or unmix when it is really melted.", "check_against_measurements": "None of these values has been checked against measurements.", "atoms_in_the_cell": {"Mg": 11, "O": 51, "Si": 20}, "shows_crystalline_order": false, "formation_energy_ev_per_atom": -2.899, "r2scan_gap_ev": 4.551, "hse06_gap_ev": 5.671, "relaxation": {"converged": true, "steps": 6, "energy_change_ev": -0.102, "largest_force_left_ev_per_angstrom": 0.017}, "structure_from_the_learned_potential": {"cubic_cell_side_angstrom": 10.361, "positions_angstrom": {"Mg": [[6.801, 6.319, 9.967], [0.517, 4.217, 3.084], [4.121, 2.892, 7.012], [9.931, 4.935, 10.324], [1.356, 7.68, 10.031], [9.827, 5.684, 5.225], [4.658, 5.988, 8.12], [2.254, 10.233, 8.086], [2.142, 7.908, 6.328], [9.907, 9.159, 1.263], [6.699, 5.247, 5.422]], "O": [[5.726, 7.801, 2.557], [3.806, 1.163, 7.912], [6.705, 8.33, 0.16], [5.04, 5.663, 10.148], [7.038, 0.633, 9.924], [1.467, 4.027, 7.374], [3.37, 3.819, 0.67], [2.82, 0.714, 4.236], [10.011, 1.906, 8.93], [10.215, 0.677, 1.056], [8.795, 7.684, 7.515], [0.865, 6.021, 3.687], [1.741, 8.523, 4.172], [4.143, 4.07, 8.465], [8.378, 5.262, 6.523], [8.183, 5.707, 4.038], [3.529, 9.349, 6.736], [8.437, 2.649, 0.407], [2.672, 2.913, 5.416], [1.024, 5.851, 9.281], [0.727, 6.382, 6.528], [7.103, 2.011, 4.413], [7.472, 6.315, 1.491], [2.713, 1.316, 0.568], [9.38, 4.641, 1.899], [4.278, 8.826, 4.278], [8.49, 5.621, 9.243], [2.915, 9.65, 2.136], [1.01, 7.725, 1.641], [5.847, 3.071, 10.238], [5.202, 6.292, 4.761], [9.103, 10.199, 7.645], [2.122, 2.85, 2.754], [9.954, 8.566, 9.724], [2.496, 9.304, 9.853], [0.466, 1.695, 6.572], [6.497, 6.445, 7.892], [6.761, 4.045, 2.694], [3.275, 6.831, 2.921], [6.474, 1.595, 1.919], [5.6, 9.462, 8.36], [2.93, 6.486, 7.576], [0.928, 8.926, 7.524], [4.811, 10.08, 0.46], [5.81, 0.747, 6.308], [5.886, 3.416, 6.206], [0.736, 3.119, 0.56], [4.632, 2.601, 3.549], [8.311, 8.775, 2.253], [8.139, 2.062, 6.88], [0.199, 3.763, 4.935]], "Si": [[9.903, 1.935, 0.188], [6.047, 9.71, 9.876], [2.97, 9.562, 3.732], [2.267, 2.75, 1.074], [9.477, 1.382, 7.49], [7.098, 7.925, 1.771], [8.117, 6.219, 7.767], [4.606, 4.123, 9.996], [4.663, 7.324, 3.688], [3.223, 10.134, 0.646], [6.935, 2.013, 0.422], [4.716, 10.312, 7.255], [6.759, 2.064, 6.01], [1.109, 3.124, 6.068], [3.122, 2.262, 3.961], [1.673, 7.226, 3.035], [7.995, 5.147, 2.56], [1.524, 5.653, 7.728], [6.24, 2.577, 3.17], [9.786, 8.799, 8.135]]}}, "structure_relaxed_by_dft": {"cubic_cell_side_angstrom": 10.361, "positions_angstrom": {"Mg": [[6.809, 6.306, 9.976], [0.493, 4.221, 3.109], [4.116, 2.892, 7.052], [9.956, 4.978, 10.318], [1.353, 7.7, 10.014], [9.797, 5.705, 5.238], [4.66, 6.019, 8.17], [2.272, 10.194, 8.074], [2.131, 7.901, 6.318], [9.87, 9.15, 1.255], [6.715, 5.246, 5.431]], "O": [[5.703, 7.79, 2.511], [3.796, 1.15, 7.905], [6.714, 8.333, 0.147], [5.04, 5.657, 10.199], [7.053, 0.632, 9.939], [1.506, 4.031, 7.367], [3.345, 3.823, 0.669], [2.864, 0.698, 4.227], [9.974, 1.917, 8.928], [10.214, 0.663, 1.037], [8.825, 7.662, 7.509], [0.83, 6.037, 3.677], [1.743, 8.523, 4.155], [4.143, 4.096, 8.482], [8.366, 5.258, 6.542], [8.18, 5.685, 4.039], [3.546, 9.327, 6.745], [8.425, 2.639, 0.434], [2.669, 2.898, 5.411], [1.042, 5.862, 9.261], [0.738, 6.375, 6.505], [7.113, 2.06, 4.417], [7.491, 6.329, 1.493], [2.724, 1.312, 0.58], [9.389, 4.661, 1.888], [4.293, 8.786, 4.28], [8.506, 5.627, 9.253], [2.929, 9.614, 2.124], [1.0, 7.718, 1.623], [5.835, 3.061, 10.238], [5.228, 6.264, 4.719], [9.1, 10.199, 7.642], [2.11, 2.846, 2.759], [9.944, 8.581, 9.722], [2.501, 9.306, 9.847], [0.464, 1.707, 6.583], [6.502, 6.448, 7.939], [6.77, 4.046, 2.658], [3.258, 6.819, 2.924], [6.464, 1.583, 1.934], [5.607, 9.475, 8.354], [2.943, 6.494, 7.566], [0.936, 8.907, 7.537], [4.821, 10.108, 0.453], [5.794, 0.762, 6.299], [5.873, 3.416, 6.23], [0.726, 3.111, 0.555], [4.637, 2.618, 3.554], [8.291, 8.795, 2.265], [8.137, 2.074, 6.861], [0.185, 3.774, 4.957]], "Si": [[9.882, 1.922, 0.189], [6.059, 9.709, 9.874], [2.994, 9.533, 3.724], [2.254, 2.738, 1.076], [9.461, 1.382, 7.479], [7.099, 7.934, 1.768], [8.113, 6.218, 7.781], [4.604, 4.127, 10.015], [4.673, 7.293, 3.662], [3.23, 10.128, 0.641], [6.922, 2.006, 0.438], [4.717, 10.313, 7.248], [6.748, 2.073, 6.01], [1.104, 3.135, 6.074], [3.127, 2.259, 3.96], [1.661, 7.221, 3.018], [8.0, 5.162, 2.555], [1.539, 5.67, 7.708], [6.248, 2.593, 3.166], [9.786, 8.797, 8.129]]}}, "run_times": ["a learned potential's quench at 7 K/ps in LAMMPS, 4 melts to a run, 4 runs (399 to 401 atoms): 3,421 to 4,757 s each on 4 vCPUs (AMD EPYC).", "a learned potential's quench of 6 small cells in LAMMPS (79 atoms): 209 s on 4 vCPUs (Intel Xeon).", "r²SCAN relaxation, 6 runs (79 to 82 atoms): 19 to 27 s each on 16 vCPUs (AMD EPYC).", "r²SCAN single point, 6 runs (79 to 82 atoms): 5 to 21 s each on 16 vCPUs (AMD EPYC, Intel Xeon).", "HSE06 single point, 6 runs (79 to 82 atoms): 12 to 26 s each on 16 vCPUs (AMD EPYC)."]}